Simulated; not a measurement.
{"formula": "Ba4InNbO8", "space_group": "Cmmm", "property": "effective masses", "method": {"name": "r²SCAN without spin–orbit coupling or phonons, as the bare bands' conductivity masses, averaged over each edge's carriers at 300 K", "program": "The DFT code and BoltzTraP2 26.3.1", "known_error": "In our tests against HSE06 with spin–orbit coupling, r²SCAN's mean masses were 8% off for the electrons of 12 semiconductors and 13% off for the holes of nine, which were mostly too light."}, "notes": ["A carrier's mass is the harmonic mean over directions.", "The distance to the next band is the least at one k-point, among the states within 0.1 eV of the edge.", "Coordinates of k are in the reciprocal axes of the conventional cell.", "The remaining notes are on the crystal's structure and ground state.", "In a wide-gap oxide of Ti, V, Nb, Ta, Mo or W, the gap in r²SCAN is typically 0 to 15% below the measured edge of absorption, by our tests."], "structure": {"cell": {"a": 5.885, "b": 13.357, "c": 5.899}, "sites": [["Ba", "4i", 0, 0.3535, 0], ["Ba", "4j", 0, 0.1455, 0.5], ["In", "2a", 0, 0, 0], ["Nb", "2c", 0.5, 0, 0.5], ["O", "4i", 0, 0.161, 0], ["O", "4j", 0, 0.3482, 0.5], ["O", "8o", 0.261, 0, 0.2637]], "relaxed_in": "r²SCAN", "starting_structure": "a guess, made by putting other elements into another crystal's structure, and relaxing or resizing it with learned potentials"}, "values": {"electron_mass_mₑ": 1.3, "electron_masses_by_direction_mₑ": {"along b": 0.84, "along a": 1.5, "along c": 2.5}, "electron_density_of_states_mass_mₑ": 1.4, "effective_density_of_conduction_states_at_300_K_per_cm3": 4.2e+19, "conduction_bottom_at": "zone-boundary point k = (0, 0, 0.5)", "distance_to_the_next_conduction_band_eV": 0.28, "hole_mass_mₑ": 2.3, "hole_masses_by_direction_mₑ": {"along a": 1.7, "along c": 2.5, "along b": 3.2}, "hole_density_of_states_mass_mₑ": 2.4, "effective_density_of_valence_states_at_300_K_per_cm3": 9.5e+19, "valence_top_at": "zone-boundary point k = (0, 1, 0.5)", "distance_to_the_next_valence_band_eV": 0.0}, "ground_state": {"method": "r²SCAN", "program": "dft", "energy_above_hull_meV_per_atom": 0, "magnetic_order": "none"}, "run_times": {"this_property": ["r²SCAN single point with band energies (14 atoms, 36 k-points, bands at 50 k-points): 17 s on 4 vCPUs (AMD EPYC).", "r²SCAN single point with band energies, 4 runs (14 atoms, 36 k-points): from 11 s (bands at 320 k-points) to 17 s (bands at 277 k-points) on 16 vCPUs (AMD EPYC), summing to 51 s.", "BoltzTraP2, band interpolation and Boltzmann transport (14 atoms, 9 bands, 543 irreducible k-points): 6 s on 4 vCPUs (AMD EPYC).", "Together these used 15 vCPU-minutes."]}}